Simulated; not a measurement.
{"series": "Pairs of Mg on a site of Al with a defect on a site of O in α-Al2O3, at the charge 0", "what_changes": "the partner", "about": "These values are gathered from the members' own records, and the series may have further members that aren't given here. A pair of members is compared in the methods that have both. The methods disagree on it if two put it in opposite orders, each by more than any stated margin, and it's otherwise too close to tell if one is within that margin. Signs are counted likewise. A percentage is null where the mean size is within the margin. Agreement between methods doesn't show that they're right.", "quantities": [{"quantity": "the relaxation volume, in Å³", "methods_and_checks": ["Plane-wave PAW DFT, from supercells' stresses, with each method on its own lattice. Against measurements, and as a share of their mean size, HSE06 missed the volumes of 12 dopants in Si, Ge, GaAs and diamond by 20% on average, the pressure shifts of 16 levels in Si, Ge, GaAs and InP by 19%, and the traceless dipoles of 6 defects in Si and diamond by 26%, with every clear sign right. Most of those levels' shifts are largely the band's own. No other host was checked, and so no oxide or nitride."], "members": [{"member": "C on a site of O", "HSE06": 9.5, "DD-r²SCAN": 9.2, "r²SCAN": 9.4}, {"member": "Cl on a site of O", "HSE06": 15.2, "DD-r²SCAN": 14.9, "r²SCAN": 15.2}, {"member": "F on a site of O", "HSE06": 4.9, "DD-r²SCAN": 4.5, "r²SCAN": 4.7, "HSEsol": 4.6}, {"member": "N on a site of O", "HSE06": 7.3, "DD-r²SCAN": 7.3, "r²SCAN": 7.0}, {"member": "a vacancy of O", "HSE06": 3.5, "DD-r²SCAN": 3.3, "r²SCAN": 3.4}], "agreement": {"margin": 0.7, "all methods": {"on_each_member's_sign": {"agree": 5, "disagree": 0}, "on_each_pair's_order": {"agree": 10, "disagree": 0}}, "DD-r²SCAN against HSE06": {"on_each_member's_sign": {"agree": 5, "disagree": 0}, "on_each_pair's_order": {"agree": 10, "disagree": 0}, "mean_difference": -0.24, "mean_absolute_difference_as_percent_of_the_mean_size": 3.0, "mean_absolute_difference_in_changes_between_members_as_percent_of_their_mean_size": 3.2}, "r²SCAN against HSE06": {"on_each_member's_sign": {"agree": 5, "disagree": 0}, "on_each_pair's_order": {"agree": 10, "disagree": 0}, "mean_difference": -0.14, "mean_absolute_difference_as_percent_of_the_mean_size": 1.7, "mean_absolute_difference_in_changes_between_members_as_percent_of_their_mean_size": 2.5}}}]}